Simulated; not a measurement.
{"formula": "Co4GaS8", "space_group": "F-43m", "property": "orbital make-up of the electronic states", "method": {"name": "r²SCAN, with Löwdin's projections of the states", "program": "our DFT code", "known_error": "In our tests on 61 crystals, our DFT code and VASP agreed within 0.05 eV on a centre and 1 point on a share nine times in ten, but another choice of orbitals often changes a share by 10 to 60% of itself, and typically moves a centre by 0.1 eV, or by 0.3 for an early metal's d and 0.7 for a metal's p."}, "notes": ["Our DFT code projects the states on free atoms' orbitals, made orthogonal by Löwdin's method, and our own script averages over energy, so counts and shares are approximate.", "A shell's centre is the mean energy of the middle 80% of its filled states, over all its element's atoms, and its marks are the means around their 10% and 90% points. Its count includes its share of the bonds, so a formally empty shell has one too.", "Energies are from the Fermi level, and states are counted down to −12 eV, or −17 for Ga 4s, Ga 4p and S 3p. A shell may have gaps between its marks, so its centre is a mean and needn't be a level. Weight in a distant band can pull a mark far out, and the centre too.", "Densities of states are of both spins, and are converged to about 5%, except beside narrow peaks and in dips. Those at the Fermi level are averaged over about 0.1 eV, so beside a steep edge they take in its tail.", "The rest of the states lies in shells that aren't named, such as most elements' outer s, or in no orbital, as between the atoms. Most metals' empty p shells aren't projected on, so their neighbours' counts and shares take in part of that weight."], "caution": "The crystal's structure or ground state is in some doubt; see the notes after the results.", "structure": {"cell": {"a": 9.529}, "sites": [["Co", "16e", 0.3793, 0.3793, 0.3793], ["Ga", "4a", 0, 0, 0], ["S", "16e", 0.1383, 0.1383, 0.1383], ["S", "16e", 0.6109, 0.6109, 0.6109]], "relaxed_in": "r²SCAN", "starting_structure": "a guess, made by putting other elements into a structure that a learned potential had relaxed, and scaling its cell"}, "values": {"filled_shells": {"Co 3d": {"electrons_per_atom": 7.6, "centre_eV": -1.68, "lower_mark_eV": -4.1, "upper_mark_eV": -0.4}, "Ga 4s": {"electrons_per_atom": 1.0, "centre_eV": -8.29, "lower_mark_eV": -14.2, "upper_mark_eV": -3.0}, "Ga 4p": {"electrons_per_atom": 1.7, "centre_eV": null, "lower_mark_eV": null, "upper_mark_eV": -1.5}, "S 3p": {"electrons_per_atom": 4.5, "centre_eV": -3.52, "lower_mark_eV": -6.0, "upper_mark_eV": -0.8}}, "states_at_the_fermi_level_per_eV_per_atom": 0.77, "mean_states_per_eV_per_atom_in_ranges_from_the_fermi_level": {"−1.5 to 0 eV": 1.26, "−0.3 to 0 eV": 0.93, "0 to 0.3 eV": 0.25, "0 to 1.5 eV": 0.16}, "shares_at_the_fermi_level_percent": {"S 3p": 54, "Co 3d": 44, "the rest": 3}, "states_at_the_fermi_level_per_eV_per_atom_of_its_element": {"Co 3d": 1.09, "Ga 4s": 0.001, "Ga 4p": 0.024, "S 3p": 0.67}}, "ground_state": {"method": "r²SCAN", "program": "our DFT code", "energy_above_hull_meV_per_atom": 42, "magnetic_order": "ferromagnetic", "kind_of_order_is_decided_in_this_method": false}, "notes_on_the_results": {"notes": ["Part of Ga 4p lies far down, among the s bands, which pull its lower mark down to −13.9 eV, and can pull its centre too, which comes out at −7.09 eV, so neither is given as a value.", "Within 1.5 eV of the Fermi level the density of states, per eV and atom and averaged over about 0.1 eV, is highest (2.17) at −1.05 eV. It stays above half of that from −1.23 to −0.38 eV. Unaveraged, it is under 0.002, as in a gap or a very light band, from about +0.12 to +0.92 eV.", "The remaining notes are on the crystal's structure and ground state.", "The magnetic order is undecided, since the lowest states are too close to rank with confidence. DFT often gives a metal weak moments that the real one lacks, so this one's may not be real.", "The ground state's Fermi level lies less than 0.1 eV below a gap of about 0.8 eV, with 1 hole between them for every 13 atoms."]}, "run_times": {"this_property": ["Our DFT code, r²SCAN single point with density of states (13 atoms, 7×7×7 k-mesh, 12×12×12 k-mesh for the density of states, spin-polarised): 37 s on 16 vCPUs (AMD EPYC)."]}}